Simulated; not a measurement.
{"series": "On bare wurtzite ZnO(10-10), one Zn atom takes 2 Cl and then one CH₃CN after another", "what_changes": "their number", "about": "These values are gathered from the members' own records, and the series may have further members that aren't given here. A pair of members is compared in the methods that have both. The methods disagree on it if two put it in opposite orders, each by more than any stated margin, and it's otherwise too close to tell if one is within that margin. Signs are counted likewise. A percentage is null where the mean size is within the margin. Agreement between methods doesn't show that they're right.", "quantities": [{"quantity": "the energy to take up the last ligand, in eV", "methods_and_checks": ["A model of a step in thermal atomic layer etching. Materials and reagents are varied systematically, so this pair needn't be a known or workable etch. Each value is the energy of its equation's right side less the left, so a large positive one is a very unfavourable step. What isn't in square brackets is a gas. Each gas is the one written molecule, though some would condense or form dimers, as those of Al and Ga do strongly. Plane-wave PAW DFT, with no zero-point terms. Learned potentials proposed the structures, r²SCAN+rVV10 converged them, and any other method is a single point on those. RPBE has no dispersion term, so can put a state that dispersion binds, as it does a large adsorbed molecule, far too high. This sort of step hasn't been checked against measurements on surfaces. With two or more ligands on the atom, one search alone can miss a far lower form. "], "members": [{"member": "1", "note": "[Zn with 2 Cl, 2 H] + CH₃CN → [Zn with 2 Cl and 1 CH₃CN, 2 H]. With 2 Cl, a ligand is mainly bonded to a neighbouring Zn atom. With 2 Cl and 1 CH₃CN, the Zn atom has moved 7.0 Å from its site, and is already partly removed. By a learned potential, the surface with 2 Cl and 1 CH₃CN on its Zn atom and 2 H on its O atoms is metastable by about 0.5 eV.", "r²SCAN+rVV10": -0.81, "HSE06-D3(BJ)": -0.82, "rev-vdW-DF2": -0.77, "RPBE": -0.41, "ωB97M-V": -0.75}, {"member": "2", "note": "[Zn with 2 Cl and 1 CH₃CN, 2 H] + CH₃CN → [Zn with 2 Cl and 2 CH₃CN, 2 H]. With 2 Cl and 1 CH₃CN, the Zn atom has moved 7.0 Å from its site, and is already partly removed. With 2 Cl and 2 CH₃CN, the Zn atom has moved 7.2 Å from its site, and is already partly removed. By a learned potential, the surface with 2 Cl and 1 CH₃CN on its Zn atom and 2 H on its O atoms is metastable by about 0.5 eV.", "r²SCAN+rVV10": -0.8, "HSE06-D3(BJ)": -0.76, "rev-vdW-DF2": -0.67, "RPBE": -0.1, "ωB97M-V": -0.75}], "agreement": {"margin": 0.03, "all methods but RPBE": {"on_each_member's_sign": {"agree": 2, "disagree": 0}, "on_each_pair's_order": {"agree": 0, "disagree": 0, "too_close_to_tell": 1}}, "all methods": {"on_each_member's_sign": {"agree": 2, "disagree": 0}, "on_each_pair's_order": {"agree": 0, "disagree": 0, "too_close_to_tell": 1}}, "HSE06-D3(BJ) against r²SCAN+rVV10": {"on_each_member's_sign": {"agree": 2, "disagree": 0}, "on_each_pair's_order": {"agree": 0, "disagree": 0, "too_close_to_tell": 1}, "mean_difference": 0.015, "mean_absolute_difference_as_percent_of_the_mean_size": 3.1, "mean_absolute_difference_in_changes_between_members_as_percent_of_their_mean_size": null}, "rev-vdW-DF2 against r²SCAN+rVV10": {"on_each_member's_sign": {"agree": 2, "disagree": 0}, "on_each_pair's_order": {"agree": 0, "disagree": 0, "too_close_to_tell": 1}, "mean_difference": 0.085, "mean_absolute_difference_as_percent_of_the_mean_size": 10.6, "mean_absolute_difference_in_changes_between_members_as_percent_of_their_mean_size": null}, "ωB97M-V against r²SCAN+rVV10": {"on_each_member's_sign": {"agree": 2, "disagree": 0}, "on_each_pair's_order": {"agree": 0, "disagree": 0, "too_close_to_tell": 1}, "mean_difference": 0.055, "mean_absolute_difference_as_percent_of_the_mean_size": 6.8, "mean_absolute_difference_in_changes_between_members_as_percent_of_their_mean_size": null}, "RPBE against r²SCAN+rVV10": {"on_each_member's_sign": {"agree": 2, "disagree": 0}, "on_each_pair's_order": {"agree": 0, "disagree": 0, "too_close_to_tell": 1}, "mean_difference": 0.55, "mean_absolute_difference_as_percent_of_the_mean_size": 68.3, "mean_absolute_difference_in_changes_between_members_as_percent_of_their_mean_size": null}}}, {"quantity": "the energy for the atom to leave with its ligands, in eV", "methods_and_checks": ["A model of a step in thermal atomic layer etching. Materials and reagents are varied systematically, so this pair needn't be a known or workable etch. Each value is the energy of its equation's right side less the left, so a large positive one is a very unfavourable step. What isn't in square brackets is a gas. Each gas is the one written molecule, though some would condense or form dimers, as those of Al and Ga do strongly. Plane-wave PAW DFT, with no zero-point terms. Learned potentials proposed the structures, r²SCAN+rVV10 converged them, and any other method is a single point on those. RPBE has no dispersion term, so can put a state that dispersion binds, as it does a large adsorbed molecule, far too high. This sort of step hasn't been checked against measurements on surfaces. With two or more ligands on the atom, one search alone can miss a far lower form. "], "members": [{"member": "1", "note": "[Zn with 2 Cl and 1 CH₃CN, 2 H] → [vacancy, 2 H] + ZnCl₂(CH₃CN). With 2 Cl and 1 CH₃CN, the Zn atom has moved 7.0 Å from its site, and is already partly removed. By a learned potential, the surface with 2 Cl and 1 CH₃CN on its Zn atom and 2 H on its O atoms is metastable by about 0.5 eV.", "r²SCAN+rVV10": 3.25, "HSE06-D3(BJ)": 3.28, "rev-vdW-DF2": 2.78, "RPBE": 1.51, "ωB97M-V": 3.2}, {"member": "2", "note": "[Zn with 2 Cl and 2 CH₃CN, 2 H] → [vacancy, 2 H] + ZnCl₂(CH₃CN)₂. With 2 Cl and 2 CH₃CN, the Zn atom has moved 7.2 Å from its site, and is already partly removed. By a learned potential, the surface with 2 Cl and 2 CH₃CN on its Zn atom and 2 H on its O atoms is metastable by about 0.3 eV.", "r²SCAN+rVV10": 3.48, "HSE06-D3(BJ)": 3.54, "rev-vdW-DF2": 3.01, "RPBE": 1.41, "ωB97M-V": 3.47}], "agreement": {"margin": 0.03, "all methods but RPBE": {"on_each_member's_sign": {"agree": 2, "disagree": 0}, "on_each_pair's_order": {"agree": 1, "disagree": 0}}, "all methods": {"on_each_member's_sign": {"agree": 2, "disagree": 0}, "on_each_pair's_order": {"agree": 0, "disagree": 1}}, "HSE06-D3(BJ) against r²SCAN+rVV10": {"on_each_member's_sign": {"agree": 2, "disagree": 0}, "on_each_pair's_order": {"agree": 1, "disagree": 0}, "mean_difference": 0.045, "mean_absolute_difference_as_percent_of_the_mean_size": 1.3, "mean_absolute_difference_in_changes_between_members_as_percent_of_their_mean_size": 13.0}, "rev-vdW-DF2 against r²SCAN+rVV10": {"on_each_member's_sign": {"agree": 2, "disagree": 0}, "on_each_pair's_order": {"agree": 1, "disagree": 0}, "mean_difference": -0.47, "mean_absolute_difference_as_percent_of_the_mean_size": 14.0, "mean_absolute_difference_in_changes_between_members_as_percent_of_their_mean_size": 0.0}, "ωB97M-V against r²SCAN+rVV10": {"on_each_member's_sign": {"agree": 2, "disagree": 0}, "on_each_pair's_order": {"agree": 1, "disagree": 0}, "mean_difference": -0.03, "mean_absolute_difference_as_percent_of_the_mean_size": 0.9, "mean_absolute_difference_in_changes_between_members_as_percent_of_their_mean_size": 17.4}, "RPBE against r²SCAN+rVV10": {"on_each_member's_sign": {"agree": 2, "disagree": 0}, "on_each_pair's_order": {"agree": 0, "disagree": 1}, "mean_difference": -1.91, "mean_absolute_difference_as_percent_of_the_mean_size": 56.6, "mean_absolute_difference_in_changes_between_members_as_percent_of_their_mean_size": 143.5}}}, {"quantity": "the energy of the whole removal from this site, in eV", "methods_and_checks": ["A model of a step in thermal atomic layer etching. Materials and reagents are varied systematically, so this pair needn't be a known or workable etch. Each value is the energy of its equation's right side less the left, so a large positive one is a very unfavourable step. What isn't in square brackets is a gas. Each gas is the one written molecule, though some would condense or form dimers, as those of Al and Ga do strongly. Plane-wave PAW DFT, with no zero-point terms. Learned potentials proposed the structures, r²SCAN+rVV10 converged them, and any other method is a single point on those. RPBE has no dispersion term, so can put a state that dispersion binds, as it does a large adsorbed molecule, far too high. This sort of step hasn't been checked against measurements on surfaces. With two or more ligands on the atom, one search alone can miss a far lower form. "], "members": [{"member": "1", "note": "[surface] + 2 HCl + CH₃CN → [vacancy, 2 H] + ZnCl₂(CH₃CN).", "r²SCAN+rVV10": -1.8, "HSE06-D3(BJ)": -1.81, "rev-vdW-DF2": -1.77, "RPBE": -1.96, "ωB97M-V": -1.85}, {"member": "2", "note": "[surface] + 2 HCl + 2 CH₃CN → [vacancy, 2 H] + ZnCl₂(CH₃CN)₂.", "r²SCAN+rVV10": -2.37, "HSE06-D3(BJ)": -2.3, "rev-vdW-DF2": -2.2, "RPBE": -2.17, "ωB97M-V": -2.34}], "agreement": {"margin": 0.03, "all methods but RPBE": {"on_each_member's_sign": {"agree": 2, "disagree": 0}, "on_each_pair's_order": {"agree": 1, "disagree": 0}}, "all methods": {"on_each_member's_sign": {"agree": 2, "disagree": 0}, "on_each_pair's_order": {"agree": 1, "disagree": 0}}, "HSE06-D3(BJ) against r²SCAN+rVV10": {"on_each_member's_sign": {"agree": 2, "disagree": 0}, "on_each_pair's_order": {"agree": 1, "disagree": 0}, "mean_difference": 0.03, "mean_absolute_difference_as_percent_of_the_mean_size": 1.9, "mean_absolute_difference_in_changes_between_members_as_percent_of_their_mean_size": 14.0}, "rev-vdW-DF2 against r²SCAN+rVV10": {"on_each_member's_sign": {"agree": 2, "disagree": 0}, "on_each_pair's_order": {"agree": 1, "disagree": 0}, "mean_difference": 0.1, "mean_absolute_difference_as_percent_of_the_mean_size": 4.8, "mean_absolute_difference_in_changes_between_members_as_percent_of_their_mean_size": 24.6}, "ωB97M-V against r²SCAN+rVV10": {"on_each_member's_sign": {"agree": 2, "disagree": 0}, "on_each_pair's_order": {"agree": 1, "disagree": 0}, "mean_difference": -0.01, "mean_absolute_difference_as_percent_of_the_mean_size": 1.9, "mean_absolute_difference_in_changes_between_members_as_percent_of_their_mean_size": 14.0}, "RPBE against r²SCAN+rVV10": {"on_each_member's_sign": {"agree": 2, "disagree": 0}, "on_each_pair's_order": {"agree": 1, "disagree": 0}, "mean_difference": 0.02, "mean_absolute_difference_as_percent_of_the_mean_size": 8.6, "mean_absolute_difference_in_changes_between_members_as_percent_of_their_mean_size": 63.2}}}, {"quantity": "the energy of the whole removal from the bulk crystal, in eV", "methods_and_checks": ["A model of a step in thermal atomic layer etching. Materials and reagents are varied systematically, so this pair needn't be a known or workable etch. Each value is the energy of its equation's right side less the left, so a large positive one is a very unfavourable step. What isn't in square brackets is a gas. Each gas is the one written molecule, though some would condense or form dimers, as those of Al and Ga do strongly. Plane-wave PAW DFT, with no zero-point terms. Learned potentials proposed the structures, r²SCAN+rVV10 converged them, and any other method is a single point on those. RPBE has no dispersion term, so can put a state that dispersion binds, as it does a large adsorbed molecule, far too high. This sort of step hasn't been checked against measurements on surfaces. With two or more ligands on the atom, one search alone can miss a far lower form. "], "members": [{"member": "1", "note": "[Zn's share of the crystal] + 2 HCl + CH₃CN → ZnCl₂(CH₃CN) + H₂O.", "r²SCAN+rVV10": -0.56, "HSE06-D3(BJ)": -0.65, "rev-vdW-DF2": -0.66, "RPBE": -1.2, "ωB97M-V": -0.6}, {"member": "2", "note": "[Zn's share of the crystal] + 2 HCl + 2 CH₃CN → ZnCl₂(CH₃CN)₂ + H₂O.", "r²SCAN+rVV10": -1.12, "HSE06-D3(BJ)": -1.14, "rev-vdW-DF2": -1.1, "RPBE": -1.41, "ωB97M-V": -1.08}], "agreement": {"margin": 0.03, "all methods but RPBE": {"on_each_member's_sign": {"agree": 2, "disagree": 0}, "on_each_pair's_order": {"agree": 1, "disagree": 0}}, "all methods": {"on_each_member's_sign": {"agree": 2, "disagree": 0}, "on_each_pair's_order": {"agree": 1, "disagree": 0}}, "HSE06-D3(BJ) against r²SCAN+rVV10": {"on_each_member's_sign": {"agree": 2, "disagree": 0}, "on_each_pair's_order": {"agree": 1, "disagree": 0}, "mean_difference": -0.055, "mean_absolute_difference_as_percent_of_the_mean_size": 6.5, "mean_absolute_difference_in_changes_between_members_as_percent_of_their_mean_size": 12.5}, "rev-vdW-DF2 against r²SCAN+rVV10": {"on_each_member's_sign": {"agree": 2, "disagree": 0}, "on_each_pair's_order": {"agree": 1, "disagree": 0}, "mean_difference": -0.04, "mean_absolute_difference_as_percent_of_the_mean_size": 7.1, "mean_absolute_difference_in_changes_between_members_as_percent_of_their_mean_size": 21.4}, "ωB97M-V against r²SCAN+rVV10": {"on_each_member's_sign": {"agree": 2, "disagree": 0}, "on_each_pair's_order": {"agree": 1, "disagree": 0}, "mean_difference": 0.0, "mean_absolute_difference_as_percent_of_the_mean_size": 4.8, "mean_absolute_difference_in_changes_between_members_as_percent_of_their_mean_size": 14.3}, "RPBE against r²SCAN+rVV10": {"on_each_member's_sign": {"agree": 2, "disagree": 0}, "on_each_pair's_order": {"agree": 1, "disagree": 0}, "mean_difference": -0.465, "mean_absolute_difference_as_percent_of_the_mean_size": 55.4, "mean_absolute_difference_in_changes_between_members_as_percent_of_their_mean_size": 62.5}}}]}